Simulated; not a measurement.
{"formula": "Ni2Zn3Sn2", "space_group": "P6_3/mmc", "property": "plasma frequency and Fermi velocity", "method": {"name": "r²SCAN", "program": "The DFT code and BoltzTraP2 26.3.1", "known_error": "In our tests on 28 metals, its plasma frequencies missed the measured ones by 13% in the median and were mostly too high, most of all in the magnets Fe and FeSn, at 1.7 and 2.6 times the measured."}, "notes": ["BoltzTraP2 interpolated the bands from 1288 irreducible k-points. The sums over the Fermi surface are at 300 K, without spin–orbit coupling. The plasma frequency is Drude's, unscreened. All electrons are taken to have one mean free path λ, which isn't calculated. Correlations that make electrons heavier are left out."], "values": {"plasma_frequency_eV": 5.72, "rms_fermi_velocity_1e5_m_per_s": 8.65, "resistivity_times_mean_free_path_1e-16_ohm_m2": 13.3, "lowest_plasma_frequency_eV": 4.37, "highest_plasma_frequency_eV": 6.28, "resistivity_times_mean_free_path_along_best_axis_1e-16_ohm_m2": 11.0, "resistivity_times_mean_free_path_along_worst_axis_1e-16_ohm_m2": 22.2}, "structure": {"cell": {"a": 4.161, "c": 14.932}, "sites": [["Ni", "2a", 0, 0, 0], ["Ni", "2c", "1/3", "2/3", 0.25], ["Zn", "2d", "1/3", "2/3", 0.75], ["Zn", "4e", 0, 0, 0.1679], ["Sn", "4f", "1/3", "2/3", 0.0721]], "relaxed_in": "r²SCAN", "starting_structure": "a guess, made by putting other elements into another crystal's structure, and relaxing or resizing it with learned potentials"}, "ground_state": {"method": "r²SCAN", "program": "dft", "energy_above_hull_meV_per_atom": 0, "magnetic_order": "none"}, "notes_on_the_results": {"notes": ["The plasma frequency is 6.28 eV in the ab plane and 4.37 along c, with a root mean square of 5.72. On their own k-mesh, these sums have 0.27 states per eV and atom at the Fermi level.", "The resistivity times λ is 11.0 × 10⁻¹⁶ Ω m² in the ab plane and 22.2 along c, with a harmonic mean of 13.3."]}, "run_times": {"this_property": ["r²SCAN single point with band energies, 10 runs (14 atoms, 300 k-points): from 8 s (bands at 48 k-points) to 35 s (bands at 320 k-points) on 16 vCPUs (AMD EPYC), summing to 4.3 min.", "BoltzTraP2, band interpolation and Boltzmann transport, 5 runs (14 atoms): from 17 s (9 bands, 90 irreducible k-points) to 22 s (9 bands, 48 irreducible k-points) on 4 vCPUs (AMD EPYC), summing to 96 s.", "Together these used 75 vCPU-minutes."]}}